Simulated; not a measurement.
{"formula": "Ra2AcOsO6", "space_group": "Fm-3m", "property": "altermagnetism and spin splitting", "method": {"name": "r²SCAN", "program": "dft", "known_error": "Its classing of a given order agreed with a second analysis for all 137 antiferromagnets in our tests, so it is as sure as the calculated order and structure."}, "notes": ["These values belong to the calculated collinear order, which may well not be the real one, and another order would have others.", "The values leave out spin–orbit coupling.", "The remaining notes are on the crystal's structure and ground state.", "Nearly all the compounds of Ra from which the hull is built are copies of like elements' compounds, so a missing competing phase is likelier than usual.", "The magnetic orders were compared without spin–orbit coupling, which is strong on Os, and can change which is lowest.", "r²SCAN can choose the wrong magnetic order, or give one to a crystal that really has none."], "caution": "The crystal's structure or ground state is in some doubt; see the notes after the results.", "values": {"is_altermagnet": false, "largest_spin_moment_within_a_sphere_μB": 1.37}, "structure": {"cell": {"a": 8.792}, "sites": [["Ra", "8c", 0.25, 0.25, 0.25], ["Ac", "4a", 0, 0, 0], ["Os", "4b", 0.5, 0.5, 0.5], ["O", "24e", 0.2761, 0, 0]], "relaxed_in": "r²SCAN", "starting_structure": "a guess, made by putting other elements into another crystal's structure, with its cell estimated from like compounds, by learned potentials and a fit to DFT's volumes"}, "ground_state": {"method": "r²SCAN", "program": "dft", "energy_above_hull_meV_per_atom": 0, "magnetic_order": "antiferromagnetic"}, "notes_on_the_results": {"notes": ["In the calculated order, spins are opposed in 2/3 of the Os–Os pairs at 6.22 Å and in none at 8.79 Å. The real crystal's pattern can be another.", "It isn't an altermagnet, since a translation takes one spin's atoms to the other's, which makes the two spins' bands the same at every k-point. None of the orders that were searched is one.", "The remaining notes are on the crystal's structure and ground state.", "Without a U, the gap in r²SCAN of a compound with moments on an open d shell can be several times too narrow."]}}